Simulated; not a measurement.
{"series": "Adsorption of Pt(MeCp)Me3 on hydroxylated amorphous oxides", "what_changes": "the oxide", "about": "These values are gathered from the members' own records, and the series may have further members that aren't given here. A pair of members is compared in the methods that have both. The methods disagree on it if two put it in opposite orders, each by more than any stated margin, and it's otherwise too close to tell if one is within that margin. Signs are counted likewise. A percentage is null where the mean size is within the margin. Agreement between methods doesn't show that they're right.", "quantities": [{"quantity": "adsorption energy, in eV", "methods_and_checks": ["Plane-wave PAW DFT, with one adsorbate in a periodic slab's cell. A learned potential proposed the poses, r²SCAN+rVV10 relaxed the best, and the other functionals took its lowest structure, which they relaxed again on metals and left as it was elsewhere, so another form may be lower in them. Each value is for the lowest structure found in which the adsorbate stays whole, counted from the clean slab and the free adsorbate, and is negative for binding. A member that reacted in every start, or in effect in its lowest structure, is missing. Reactions weren't searched for and no barrier was calculated, so a member with no remark on a lower product may be only metastable too. Members can also differ in their cell, as each one's coverage shows, and unlike surfaces in their slab's thickness and in how fully they're ended."], "members": [{"member": "amorphous Al₂O₃ with 7.2 OH per nm²", "note": "0.9 per nm²; no bond to the surface; counted from a metastable form of the clean slab; its class is unchecked against measurements", "r²SCAN+rVV10": -0.95, "rev-vdW-DF2": -0.84, "RPBE-D3": -0.99, "HSE06-D3": -1.09, "ωB97M-V": -1.03}, {"member": "amorphous InGaZnO₄ with 6.9 OH per nm²", "note": "0.9 per nm²; Pt bonded to the surface's O at 2.23 Å, with 4 Pt–C bonds much stretched, with 2 Zn–O bonds of the slab opened; counted from a metastable form of the clean slab; its class is unchecked against measurements; its own record has a doubt", "r²SCAN+rVV10": -1.09, "rev-vdW-DF2": -0.71, "RPBE-D3": -1.01, "HSE06-D3": -1.0, "ωB97M-V": -0.91}, {"member": "amorphous HfO₂ with 6.7 OH per nm²", "note": "0.8 per nm²; no bond to the surface, reaching below the outermost atoms; its class is unchecked against measurements", "r²SCAN+rVV10": -1.09, "rev-vdW-DF2": -0.86, "RPBE-D3": -1.11, "HSE06-D3": -1.33, "ωB97M-V": -1.2}], "agreement": {"margin": 0.05, "all methods": {"on_each_member's_sign": {"agree": 3, "disagree": 0}, "on_each_pair's_order": {"agree": 0, "disagree": 1, "too_close_to_tell": 2}}, "rev-vdW-DF2 against r²SCAN+rVV10": {"on_each_member's_sign": {"agree": 3, "disagree": 0}, "on_each_pair's_order": {"agree": 0, "disagree": 1, "too_close_to_tell": 2}, "mean_difference": 0.24, "mean_absolute_difference_as_percent_of_the_mean_size": 23.0, "mean_absolute_difference_in_changes_between_members_as_percent_of_their_mean_size": 192.9}, "RPBE-D3 against r²SCAN+rVV10": {"on_each_member's_sign": {"agree": 3, "disagree": 0}, "on_each_pair's_order": {"agree": 1, "disagree": 0, "too_close_to_tell": 2}, "mean_difference": 0.00667, "mean_absolute_difference_as_percent_of_the_mean_size": 4.5, "mean_absolute_difference_in_changes_between_members_as_percent_of_their_mean_size": 85.7}, "HSE06-D3 against r²SCAN+rVV10": {"on_each_member's_sign": {"agree": 3, "disagree": 0}, "on_each_pair's_order": {"agree": 1, "disagree": 1, "too_close_to_tell": 1}, "mean_difference": -0.0967, "mean_absolute_difference_as_percent_of_the_mean_size": 15.0, "mean_absolute_difference_in_changes_between_members_as_percent_of_their_mean_size": 235.7}, "ωB97M-V against r²SCAN+rVV10": {"on_each_member's_sign": {"agree": 3, "disagree": 0}, "on_each_pair's_order": {"agree": 1, "disagree": 1, "too_close_to_tell": 1}, "mean_difference": -0.00333, "mean_absolute_difference_as_percent_of_the_mean_size": 11.8, "mean_absolute_difference_in_changes_between_members_as_percent_of_their_mean_size": 207.1}}}]}